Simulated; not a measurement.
{"series": "Sb clusters on Si(100)-(2×1), with one H on each dimer atom", "what_changes": "the number of atoms", "about": "These values are gathered from the members' own records, and the series may have further members that aren't given here. A pair of members is compared in the methods that have both. The methods disagree on it if two put it in opposite orders, each by more than any stated margin, and it's otherwise too close to tell if one is within that margin. Signs are counted likewise. A percentage is null where the mean size is within the margin. Agreement between methods doesn't show that they're right.", "quantities": [{"quantity": "heaped less flat, for the whole cluster (positive if flat is lower), in eV", "methods_and_checks": ["Slab DFT in our DFT code, on the lowest flat and heaped clusters that a search with learned potentials and DFT found. Each semilocal method relaxed those, and any hybrid's or VASP's values are single points. A positive binding is a gain. One that breaks or much stretches a bond of the slab counts as reacted, and is used only where no other was found, or where most clusters react. A cluster is heaped if an atom sits on top of others, or stands over 1.2 Å above one and clearly further from the slab, so an upright one counts. Any other is called flat, and can be tilted, puckered or even three-dimensional. Either may be a saddle. This method missed our own marks against measurements. In r²SCAN+rVV10, dimers' binding on metals had a median error of 47% (0.09 eV; always guessing the measured median gives 34%), too strong in 6 of 14, with the right sign in 10 of 11 changes over 0.1 eV. Lone atoms' binding, nearly all on metals, had a median error of 26% (0.53 eV; always guessing the measured median gives 15%), too strong in 21 of 26, with the right sign in 48 of 62 changes over 0.1 eV. Whether the flat cluster of six is the lower gave the observed wetting in 50 of 59 pairs, and wrongly said 'wets' in 9 and 'does not wet' in 0, while guessing that metals alone are wetted gets 50. No nitride, silica or passivated face was among these. The search can miss a form's lowest cluster, and the slab, its mesh or a sheet's cell can be too small. A search of twice the effort from another seed, on 25 random pairs whose surface mostly stays intact, ended over 0.1 eV lower for 8 of 129 structures and as much higher for 1 (by at most 1.2 eV, or 11% of that one's binding against free atoms). It found 6 forms that the first hadn't, and missed 3. With a denser mesh (and a metal one layer thicker) or a wider sheet, the binding per atom of 12 clusters of four against free atoms moved by at most 0.09 eV (2%). Heaped less flat moved by at most 0.11 eV (10% of its mean size), but for one case whose new search missed the lowest heap, by 2.0 eV."], "members": [{"member": "2 atoms", "note": "A reacted structure lies 1.2 eV lower in r²SCAN+rVV10. Its own record lists doubts.", "r²SCAN+rVV10": -0.02, "PBEsol": -0.04, "rev-vdW-DF2": -0.01, "HSE06+D3(BJ)": -0.05}, {"member": "3 atoms", "note": "Its flat form's atoms differ in height by 1.7 Å, so that form isn't a level layer. A reacted structure lies 0.9 eV lower in r²SCAN+rVV10. Its own record lists doubts.", "r²SCAN+rVV10": -0.06, "PBEsol": -0.11, "rev-vdW-DF2": -0.05}, {"member": "5 atoms", "note": "Its flat form's atoms differ in height by 1.0 Å, so that form isn't a level layer. Its own record lists doubts.", "r²SCAN+rVV10": -1.08, "PBEsol": -1.19, "rev-vdW-DF2": -0.93}, {"member": "6 atoms", "note": "Its flat form's atoms differ in height by 1.1 Å, so that form isn't a level layer. Its own record lists doubts.", "r²SCAN+rVV10": -2.19, "rev-vdW-DF2": -1.94, "HSE06+D3(BJ)": -2.48}], "agreement": {"margin": 0.05, "all methods": {"on_each_member's_sign": {"agree": 2, "disagree": 0, "too_close_to_tell": 2}, "on_each_pair's_order": {"agree": 5, "disagree": 0, "too_close_to_tell": 1}}, "rev-vdW-DF2 against r²SCAN+rVV10": {"on_each_member's_sign": {"agree": 2, "disagree": 0, "too_close_to_tell": 2}, "on_each_pair's_order": {"agree": 5, "disagree": 0, "too_close_to_tell": 1}, "mean_difference": 0.105, "mean_absolute_difference_as_percent_of_the_mean_size": 12.5, "mean_absolute_difference_in_changes_between_members_as_percent_of_their_mean_size": 11.4}, "PBEsol against r²SCAN+rVV10": {"on_each_member's_sign": {"agree": 2, "disagree": 0, "too_close_to_tell": 1}, "on_each_pair's_order": {"agree": 2, "disagree": 0, "too_close_to_tell": 1}, "mean_difference": -0.06, "mean_absolute_difference_as_percent_of_the_mean_size": 15.5, "mean_absolute_difference_in_changes_between_members_as_percent_of_their_mean_size": 8.5}, "HSE06+D3(BJ) against r²SCAN+rVV10": {"on_each_member's_sign": {"agree": 1, "disagree": 0, "too_close_to_tell": 1}, "on_each_pair's_order": {"agree": 1, "disagree": 0}, "mean_difference": -0.16, "mean_absolute_difference_as_percent_of_the_mean_size": 14.5, "mean_absolute_difference_in_changes_between_members_as_percent_of_their_mean_size": 12.0}}}, {"quantity": "binding of the last atom, against a lone adatom, in eV", "methods_and_checks": ["Slab DFT in our DFT code, on the lowest flat and heaped clusters that a search with learned potentials and DFT found. Each semilocal method relaxed those, and any hybrid's or VASP's values are single points. A positive binding is a gain. One that breaks or much stretches a bond of the slab counts as reacted, and is used only where no other was found, or where most clusters react. A cluster is heaped if an atom sits on top of others, or stands over 1.2 Å above one and clearly further from the slab, so an upright one counts. Any other is called flat, and can be tilted, puckered or even three-dimensional. Either may be a saddle. This method missed our own marks against measurements. In r²SCAN+rVV10, dimers' binding on metals had a median error of 47% (0.09 eV; always guessing the measured median gives 34%), too strong in 6 of 14, with the right sign in 10 of 11 changes over 0.1 eV. Lone atoms' binding, nearly all on metals, had a median error of 26% (0.53 eV; always guessing the measured median gives 15%), too strong in 21 of 26, with the right sign in 48 of 62 changes over 0.1 eV. Whether the flat cluster of six is the lower gave the observed wetting in 50 of 59 pairs, and wrongly said 'wets' in 9 and 'does not wet' in 0, while guessing that metals alone are wetted gets 50. No nitride, silica or passivated face was among these. The search can miss a form's lowest cluster, and the slab, its mesh or a sheet's cell can be too small. A search of twice the effort from another seed, on 25 random pairs whose surface mostly stays intact, ended over 0.1 eV lower for 8 of 129 structures and as much higher for 1 (by at most 1.2 eV, or 11% of that one's binding against free atoms). It found 6 forms that the first hadn't, and missed 3. With a denser mesh (and a metal one layer thicker) or a wider sheet, the binding per atom of 12 clusters of four against free atoms moved by at most 0.09 eV (2%). Heaped less flat moved by at most 0.11 eV (10% of its mean size), but for one case whose new search missed the lowest heap, by 2.0 eV."], "members": [{"member": "2 atoms", "note": "A reacted structure lies 1.2 eV lower in r²SCAN+rVV10. Its own record lists doubts.", "r²SCAN+rVV10": 2.65, "PBEsol": 2.01, "rev-vdW-DF2": 2.62, "HSE06+D3(BJ)": 2.4}, {"member": "3 atoms", "note": "Its flat form's atoms differ in height by 1.7 Å, so that form isn't a level layer. A reacted structure lies 0.9 eV lower in r²SCAN+rVV10. Its own record lists doubts.", "r²SCAN+rVV10": 2.3, "PBEsol": 1.91, "rev-vdW-DF2": 2.04}, {"member": "4 atoms", "note": "Its flat form's atoms differ in height by 1.8 Å, so that form isn't a level layer. Its own record lists doubts.", "r²SCAN+rVV10": 3.62, "PBEsol": 3.3, "rev-vdW-DF2": 3.49}, {"member": "5 atoms", "note": "Its flat form's atoms differ in height by 1.0 Å, so that form isn't a level layer. Its own record lists doubts.", "r²SCAN+rVV10": 1.5, "PBEsol": 1.15, "rev-vdW-DF2": 1.36}, {"member": "6 atoms", "note": "Its flat form's atoms differ in height by 1.1 Å, so that form isn't a level layer. Its own record lists doubts.", "r²SCAN+rVV10": 2.71, "PBEsol": 2.51, "rev-vdW-DF2": 2.65}], "agreement": {"margin": 0.05, "all methods": {"on_each_member's_sign": {"agree": 5, "disagree": 0}, "on_each_pair's_order": {"agree": 9, "disagree": 0, "too_close_to_tell": 1}}, "PBEsol against r²SCAN+rVV10": {"on_each_member's_sign": {"agree": 5, "disagree": 0}, "on_each_pair's_order": {"agree": 10, "disagree": 0}, "mean_difference": -0.38, "mean_absolute_difference_as_percent_of_the_mean_size": 14.9, "mean_absolute_difference_in_changes_between_members_as_percent_of_their_mean_size": 20.4}, "rev-vdW-DF2 against r²SCAN+rVV10": {"on_each_member's_sign": {"agree": 5, "disagree": 0}, "on_each_pair's_order": {"agree": 9, "disagree": 0, "too_close_to_tell": 1}, "mean_difference": -0.124, "mean_absolute_difference_as_percent_of_the_mean_size": 4.9, "mean_absolute_difference_in_changes_between_members_as_percent_of_their_mean_size": 11.6}}}]}